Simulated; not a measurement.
{"property": "how strain changes a point defect's energies", "host": "hexagonal La2O3", "formula": "La2O3", "defect": "Al on a site of La paired with Ge on a site of La", "symbol": "Al_La–Ge_La", "method": "Plane-wave PAW DFT, in a supercell of 120 sites with one k-point away from Γ, Gaussian smearing of 0.01 eV and no symmetry, at 0 K and without vibrations, dispersion or spin–orbit coupling. Each charge starts from its own lowest site, structure and spin, which a search of many sites, rebonded shapes and random moves had found in r²SCAN and HSE06, without strain and with an older build. HSE06 relaxed the atoms to 0.005 eV/Å without strain, and to 0.01 at each strain of the series. DD-r²SCAN and r²SCAN each moved the atoms again, without strain. Each method has its own lattice and elastic constants, and its cutoff's middle is 510 eV in HSE06, 570 eV in DD-r²SCAN and 570 eV in r²SCAN. DD-r²SCAN is a dielectric-dependent global hybrid on r²SCAN, whose 22.5% of exact exchange is the inverse of r²SCAN's optical permittivity. Each relaxed cell was searched for lower electronic states. A strained one starts from the unstrained structure and magnetic order, so another form may come lower under strain. Dipoles come from the stress less the perfect supercell's, averaged over the defect's own symmetry. Charged formation energies have Kumagai and Oba's correction, with r²SCAN's static permittivity and its slope in the strain. Their dipoles take the band edge's own slope, in place of the program's estimated offset.", "known_error": "Against measurements, and as a share of their mean size, HSE06 missed the volumes of 12 dopants in Si, Ge, GaAs and diamond by 20% on average, the pressure shifts of 16 levels in Si, Ge, GaAs and InP by 19%, and the traceless dipoles of 6 defects in Si and diamond by 26%, with every clear sign right. Most of those levels' shifts are largely the band's own. No other host was checked, and so no oxide or nitride.", "definitions": "Strain and stress are positive in tension. The conventional cell's a lies along x and its b in the plane of x and y, and tensors are listed as xx, yy, zz, yz, xz and xy. The elastic dipole is minus the formation energy's slope in the strain, with the atoms' chemical potentials fixed. The relaxation volume is that energy's slope in the pressure, where 1 Å³ is 6.24 meV/GPa. It's the crystal's change of volume at a fixed number of sites. An atom's listed neighbours are only its nearest, and may leave out bonds that are over about a tenth longer. A charged defect's values depend on where its electrons go, and have the Fermi level tied to the valence band's top unless they name the conduction band. Where a strain splits either edge, dipoles and slopes take its mean, while the series takes the highest valence state and the lowest conduction one. In this host two valleys of the valence band's top are nearly level, so its slope is a blend of theirs. Under biaxial strain the crystal is a film on the named plane with a free face, and under uniaxial stress a bar along the named direction with free sides, both by linear elasticity. Slopes are for the printed orientation under each equivalent plane or direction. The series takes at each sign the one that lowers the energy most, as if the defect could turn. Each charge is oriented and turned by itself, so the difference of two charges' printed slopes needn't be a level's. The values hold only for the printed form and its copies under the host's symmetry. Any form on an unlike site or along an unlike bond wasn't strained, though it can lie close in energy and have slopes of the other sign.", "notes": ["By the search it can also take the charge +1, at which it wasn't strained.", "In HSE06 even the far atoms around the charge -3 moved by a mean 0.11 Å, so its dipole probably depends on the supercell.", "In HSE06 the correction for the charge's images gives +4 Å³ of the relaxation volume of the charge -3, which is less sure for that."], "host_crystal": {"space_group": "P-3m1", "a_b_c_Å": {"HSE06": [3.919, 3.919, 6.139], "DD-r²SCAN": [3.923, 3.923, 6.111], "r²SCAN": [3.935, 3.935, 6.127]}, "volume_per_atom_Å3": {"HSE06": 16.33, "DD-r²SCAN": 16.29, "r²SCAN": 16.43}, "bulk_modulus_GPa": {"HSE06": 117, "DD-r²SCAN": 121, "r²SCAN": 116}, "elastic_constants_in_HSE06_GPa": {"C11": 215, "C12": 127, "C13": 83, "C14": 35, "C24": -35, "C33": 138, "C44": 63, "C56": 35, "C66": 44}, "band_gap_eV": {"HSE06": 5.28, "DD-r²SCAN": 6.05, "r²SCAN": 4.23}, "gap_under_pressure_meV_per_GPa": {"HSE06": 5.2, "DD-r²SCAN": 3.0, "r²SCAN": 1.8}, "dipole_to_add_per_unit_charge_for_the_conduction_band_in_HSE06_eV": [3.6, 3.6, -1.3, 0.0, 0.0, 0.0]}, "states": [{"charge": -1, "net_spin_μB": 0, "structure_in_HSE06": {"point_group_within_0.1_Å": "m", "in_words": "One Ge has 3 O at 1.92 to 1.97 Å, and lies 0.23 Å from a site of La, which in the perfect crystal has 7 neighbours at a mean 2.53 Å. One Al has 4 O at 1.77 to 1.82 Å, and lies 0.75 Å from a site of La, which in the perfect crystal has 7 neighbours at a mean 2.53 Å. The host's other largest moves are O by 0.90 Å, O by 0.55 Å, O by 0.55 Å and O by 0.54 Å.", "nearest_atoms_Å": ["Al -0.95 -0.55 1.29", "Ge 0.95 0.55 -1.28", "O 0.41 0.24 2.10", "O -1.05 -2.35 1.36", "O -2.56 0.27 1.34", "O -0.61 -0.35 -0.49", "O 0.88 2.25 -0.39", "O 2.39 -0.36 -0.38"]}, "Bader_charges_and_volumes_in_HSE06": "Ge +1.31 e and 15.1 Å³; Al +2.54 e and 3.9 Å³; the perfect host's La +2.13 e and 18.6 Å³; the perfect host's O -1.42 e and 14.8 Å³", "elastic_dipole_eV": {"HSE06": [-16.3, -13.6, 1.2, -1.0, -1.7, -2.3], "DD-r²SCAN": [-19.4, -16.6, -0.3, -1.1, -1.9, -2.4], "r²SCAN": [-17.8, -15.2, -0.8, -1.0, -1.8, -2.2]}, "relaxation_volume_Å3": {"HSE06": -6.9, "DD-r²SCAN": -9.0, "r²SCAN": -9.0}, "relaxation_volume_with_the_Fermi_level_at_the_conduction_band_Å3": {"HSE06": -7.7, "DD-r²SCAN": -9.5, "r²SCAN": -9.3}, "slopes_of_the_formation_energy": {"meV_per_%_of_biaxial_strain": {"(0 0 1)": {"HSE06": 313, "DD-r²SCAN": 356, "r²SCAN": 320}}, "meV_per_%_of_strain_under_uniaxial_stress": {"[1 0 0], [1 1 0]": {"HSE06": 66, "DD-r²SCAN": 82, "r²SCAN": 74}, "[0 1 0]": {"HSE06": 27, "DD-r²SCAN": 41, "r²SCAN": 37}}}}, {"charge": -3, "net_spin_μB": 0, "structure_in_HSE06": {"point_group_within_0.1_Å": "1", "in_words": "One Al has 4 O at 1.76 to 1.80 Å, and lies 0.81 Å from a site of La, which in the perfect crystal has 7 neighbours at a mean 2.53 Å. One Ge has 2 O at 1.95 to 2.09 Å, and lies 0.96 Å from a site of La, which in the perfect crystal has 7 neighbours at a mean 2.53 Å. The host's other largest moves are O by 0.98 Å, O by 0.82 Å, La by 0.82 Å and O by 0.82 Å.", "nearest_atoms_Å": ["Al 0.64 2.00 -0.33", "Ge -0.64 -2.00 0.33", "O 0.83 0.35 0.24", "O -0.91 2.89 -0.20", "O 2.15 2.95 -0.22", "O 0.59 1.78 -2.11", "O -1.39 -3.78 0.05", "O 0.74 -2.62 1.76", "La 0.37 -0.08 2.75", "O -1.50 -1.44 -2.94", "O 0.55 -0.26 6.78"]}, "Bader_charges_and_volumes_in_HSE06": "Al +2.54 e and 3.8 Å³; Ge +0.22 e and 25.2 Å³", "elastic_dipole_eV": {"HSE06": [11.5, 11.3, 7.5, 3.7, -3.5, 1.8], "DD-r²SCAN": [8.9, 9.8, 5.2, 3.4, -3.5, 1.8], "r²SCAN": [10.2, 11.1, 3.6, 3.4, -3.3, 1.8]}, "relaxation_volume_Å3": {"HSE06": 12.3, "DD-r²SCAN": 8.9, "r²SCAN": 8.6}, "relaxation_volume_with_the_Fermi_level_at_the_conduction_band_Å3": {"HSE06": 9.8, "DD-r²SCAN": 7.5, "r²SCAN": 7.7}, "slopes_of_the_formation_energy": {"meV_per_%_of_biaxial_strain": {"(0 0 1)": {"HSE06": -137, "DD-r²SCAN": -122, "r²SCAN": -167}}, "meV_per_%_of_strain_under_uniaxial_stress": {"[1 0 0]": {"HSE06": 8, "DD-r²SCAN": 11, "r²SCAN": 2}, "[1 1 0]": {"HSE06": -93, "DD-r²SCAN": -91, "r²SCAN": -97}, "[0 1 0]": {"HSE06": 15, "DD-r²SCAN": 10, "r²SCAN": 0}}}}], "levels": [{"transition": "(-1/-3)", "notes": ["These charges' lowest forms are different centres, on unlike sites, along unlike axes or with their parts exchanged. So this level and its shifts hold only if the defect can move from one to the other."], "above_the_valence_band_eV": {"HSE06": 4.47, "DD-r²SCAN": 5.01, "r²SCAN": 3.75}, "growth_of_its_distance_from_the_valence_band_meV_per_GPa": {"HSE06": 60, "DD-r²SCAN": 56, "r²SCAN": 55}, "growth_of_its_distance_from_the_conduction_band_meV_per_GPa": {"HSE06": -55, "DD-r²SCAN": -53, "r²SCAN": -53}}], "agreement_of_the_methods": "Each of the defect's volumes and slopes has 3 methods. Of the 13 that aren't close to zero, they differ on the sign of 1 (the uniaxial slope for the charge -3 on [0 1 0]), and their range is a median 24% of the largest size. They agree on the order of the charges' volumes.", "series_in_HSE06": {"hydrostatic_pressure": {"volume_change_%": [-1.5, 0.0, 1.5], "pressure_GPa": [1.81, 0.0, -1.7], "band_gap_eV": [5.284, 5.28, 5.272], "charge_-1": {"change_in_formation_energy_meV": [-99, 0, 63], "mean_distance_from_Ge_to_its_3_nearest_O_Å": [1.937, 1.94, 1.941], "mean_distance_from_Al_to_its_4_nearest_O_Å": [1.797, 1.799, 1.8]}, "charge_-3": {"change_in_formation_energy_meV": [103, 0, -139], "mean_distance_from_Al_to_its_4_nearest_O_Å": [1.781, 1.784, 1.788], "mean_distance_from_Ge_to_its_2_nearest_O_Å": [2.015, 2.019, 2.027]}, "(-1/-3)_between_different_centres_above_the_valence_band_eV": [4.574, 4.474, 4.373]}, "biaxial_strain_on_(0 0 1)": {"strain_%": [-2.0, -1.0, 0.0, 1.0, 2.0], "stress_GPa": [-5.24, -2.52, 0.0, 2.3, 4.39], "volume_change_per_unit_strain": 0.79, "band_gap_eV": [5.377, 5.353, 5.28, 5.163, 5.05], "rise_of_the_valence_top_beyond_its_mean_slope_meV": [62, 15, 0, 29, 56], "charge_-1": {"change_in_formation_energy_meV": [-830, -367, 0, 254, 435], "mean_distance_from_Ge_to_its_3_nearest_O_Å": [1.933, 1.937, 1.94, 1.94, 1.938], "mean_distance_from_Al_to_its_4_nearest_O_Å": [1.788, 1.794, 1.799, 1.803, 1.806]}, "charge_-3": {"change_in_formation_energy_meV": [-45, 66, 0, -262, -583], "mean_distance_from_Al_to_its_4_nearest_O_Å": [1.774, 1.779, 1.784, 1.788, 1.792], "mean_distance_from_Ge_to_its_2_nearest_O_Å": [2.071, 2.042, 2.019, 2.003, 1.991]}, "(-1/-3)_between_different_centres_above_the_valence_band_eV": [4.866, 4.69, 4.474, 4.215, 3.965]}, "uniaxial_stress_along_[1 0 0]_unless_another_is_named": {"strain_%": [-1.0, 0.0, 1.0], "stress_GPa": [-0.83, 0.0, 0.81], "volume_change_per_unit_strain": 0.13, "band_gap_eV": [5.257, 5.28, 5.249], "rise_of_the_valence_top_beyond_its_mean_slope_meV": [35, 0, 14], "charge_-1": {"direction": ["[1 0 0]", null, "[0 1 0]"], "change_in_formation_energy_meV": [-102, 0, 6], "mean_distance_from_Ge_to_its_3_nearest_O_Å": [1.939, 1.94, 1.939], "mean_distance_from_Al_to_its_4_nearest_O_Å": [1.798, 1.799, 1.799]}, "charge_-3": {"direction": ["[0 1 0]", null, "[1 1 0]"], "change_in_formation_energy_meV": [-148, 0, -154], "mean_distance_from_Al_to_its_4_nearest_O_Å": [1.783, 1.784, 1.784], "mean_distance_from_Ge_to_its_2_nearest_O_Å": [2.023, 2.019, 2.012]}, "(-1/-3)_between_different_centres_above_the_valence_band_eV": [4.451, 4.474, 4.393]}}, "run_times": ["HSE06 relaxation and search for lower states of the perfect supercell, in the DFT code (120 atoms): 48 s on one H200.", "HSE06 relaxation and search for lower states, in the DFT code, 2 runs (120 atoms): 33 s each on one H100.", "HSE06 relaxations and searches for lower states under strain of the perfect supercell, in the DFT code, 5 runs (120 atoms): 47 to 87 s each on one H200.", "HSE06 relaxations and searches for lower states under strain, in the DFT code, 2 runs (120 atoms): 202 to 211 s each on one H100.", "DD-r²SCAN relaxation and search for lower states of the perfect supercell, in the DFT code (120 atoms): 39 s on one H200.", "DD-r²SCAN relaxation and search for lower states, in the DFT code, 2 runs (120 atoms): 42 to 45 s each on one H100.", "r²SCAN relaxation and search for lower states of the perfect supercell, in the DFT code (120 atoms): 177 s on 8 vCPUs (AMD EPYC).", "r²SCAN relaxation and search for lower states, in the DFT code, 2 runs (120 atoms): 301 to 362 s each on 8 vCPUs (AMD EPYC 9755)."]}